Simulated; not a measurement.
{"subject": "Diffusion of the Si interstitial along the coincidence interface of C54 TiSi2(001) with N-terminated TiN(111)", "series": ["Interstitials diffusing along the coincidence interface of C54 TiSi2(001) with N-terminated TiN(111), in which the moving element changes", "Diffusion of the Si interstitial along interfaces of TiSi2 (C54), in which the liner or cap changes"], "method": "Plane-wave PAW r²SCAN, at a cutoff of 510 eV, with no spin–orbit coupling, zero-point energy, tunnelling or entropy. The periodic cell has 253 sites and one defect, 12.6 Å from its images. Its size is fixed, as are the atoms at its second interface, 11.9 Å away through the TiSi2 and 9.1 Å on the other side. The perfect crystal's cell has 96 sites, and meshes that are about as dense. A learned potential proposed the defect's forms and the hops between them, some of several atoms at once, from 4.5 Å into the TiSi2, where heights are negative, to 1.0 Å beyond the interface. An optimiser of ours then relaxed on r²SCAN's forces the forms that might be lowest, and the forms and saddles of the lowest routes, aiming at 0.03 eV/Å, on 4 k-points and with a Gaussian smearing of 0.25 eV. Those runs had no spin. Hops in which atoms pass from site to site in a ring round the cell, or that take an antisite about half its width from the rest of the defect, were left out. Each relaxed hop was traced from end to end, in steps that move no atom by more than about 1 Å, so a short one may have no points but its ends and its top. No frequencies were calculated. Each energy is a single point on 21 k-points, with a search for lower electronic states, extrapolated from a smearing of 0.15 eV. There the program solves a few k-points and interpolates to the rest, and the search's trials take a coarser mesh. The other methods are such single points on r²SCAN's deciding structures, on 21 k-points, scaled to their own volume of TiSi2: PBEsol (480 eV, lengths × 0.996) and RPBE (480 eV, lengths × 1.0114). Lengths, charges and moments are r²SCAN's. A route is a chain of hops that carries the defect on without end, at least partly along the named direction, and its migration barrier is its highest point over that defect's lowest form. Forms with Si on the other element's site, beside an extra atom of that, were sought too, and a barrier counts from one if it's lowest. Hops to them weren't sought systematically, though any that turned up count, and that atom wasn't followed away. The clean interface has the crystal's composition, and a strongly bound defect may mean that a real one doesn't. Each migration barrier counts from the lowest state in its own cell, so where the interface binds the mover it can have a higher one than the crystal and still carry more.", "known_errors": "In random cases without a gap, a second search, twice as hard and on another potential, changed the easiest direction's value by 0.03 eV on average (2% of the mean value), and by over 0.1 eV in 4 of 32, and the other direction's by 0.02 eV on average (1% of the mean value), and by over 0.1 eV in 3 of 32. In tests, mostly of metals' grain boundaries, a new search in a cell of about twice the area changed the easiest direction's value by 0.15 eV on average (8% of the mean value), and by over 0.1 eV in 7 of 12, and the other direction's by 0.13 eV on average (6% of the mean value), and by over 0.1 eV in 3 of 11. One ordered boundary or interface at 0 K isn't a real one, which is more disordered and has many routes.", "lab_check": "This sort missed its lab check, of activation energies along wires' interfaces. Differences between liners or caps were off by 0.39 eV, or 128% of their measured size. Real liners and caps are often amorphous, and ours are crystals.", "clean_interface": {"method": "r²SCAN", "surface_cells_of_wire_and_partner": [7, 19], "angle_between_their_shortest_lattice_vectors_deg": 4.2, "wire_strain_percent": 0, "partner_principal_strains_percent": [-3.1, -3.6], "wire_thickness_A": 11.9, "partner_thickness_A": 9.1, "wire_atoms_in_a_full_layer": 21, "wire_atoms_added_at_the_interface": -6, "wires_outer_layers": [{"atoms": 15, "spacing_from_the_partners_first_layer_A": 1.25}], "pairs_across_the_interface": {"Si-N": {"shortest_A": 1.71, "within_2.18_A": {"pairs_per_nm2": 8.7, "mean_A": 1.79}}, "Si-Ti": {"shortest_A": 2.63, "within_3.25_A": {"pairs_per_nm2": 7.3, "mean_A": 2.9}}, "Ti-N": {"shortest_A": 1.96, "within_2.77_A": {"pairs_per_nm2": 17.4, "mean_A": 2.04}}, "Ti-Ti": {"shortest_A": 2.81, "within_3.84_A": {"pairs_per_nm2": 17.4, "mean_A": 2.94}}}, "work_of_parting_one_layer_within_the_wire_J_m2": 2.88, "doubts": ["Some of these results are doubtful; see the notes after them."], "found_by": "learned potentials' searches over translations and the number of the wire's formula units, with the lowest forms relaxed in r²SCAN. The orientation and termination were chosen, and the interface was kept sharp.", "antisites": "The clean interface already has Ti on a site of the crystal's Si (0.5 Å from the plane) and Si on sites of the crystal's Ti (2.7 to 3.0 Å from the plane). Sites here are named by their atoms in the clean cell. So a guest or vacancy in such an atom's place is really on the other sublattice, and its binding includes that antisite's removal, while the other element in its place restores the crystal's order.", "notes_on_the_results": {"doubts": ["At this strain the bare N-terminated face is metastable. "]}}, "in_the_perfect_crystal": [{"defect": "the Si interstitial", "searched": {"PET-MAD": {"starts": 142, "forms": 4, "paths": 186}, "r²SCAN": {"forms": 3, "paths": 1, "further_tops_looked_at": 4}}, "forms": [{"form": "A", "atoms_between_sites": ["Si", "Si"], "Si_atom_farthest_off_a_site": {"neighbours_A": {"Si": [2.24, 2.25, 2.26, 2.4], "Ti": [2.47, 2.6, 2.63, 2.72]}, "next_atom_beyond_those_A": 3.02, "Voronoi_volume_A3": 12.3, "from_the_nearest_Si_site_A": 1.22, "Bader_charge_e": -0.81}, "host_atoms_well_off_their_sites": 2, "over_the_lowest_form_eV": {"r²SCAN": 0.0}}, {"form": "B", "atoms_between_sites": ["Si", "Si", "Si"], "Si_atom_farthest_off_a_site": {"neighbours_A": {"Si": [2.25, 2.25, 2.27, 2.28], "Ti": [2.56, 2.56, 2.75, 2.77, 2.78]}, "next_atom_beyond_those_A": 3.68, "Voronoi_volume_A3": 12.1, "from_the_nearest_Si_site_A": 1.55, "Bader_charge_e": -0.79}, "host_atoms_well_off_their_sites": 3, "over_the_lowest_form_eV": {"r²SCAN": 0.06}}, {"form": "C", "atoms_between_sites": ["Si"], "Si_atom_farthest_off_a_site": {"neighbours_A": {"Si": [2.19, 2.19, 2.25, 2.25], "Ti": [2.56, 2.58, 2.63, 2.63]}, "next_atom_beyond_those_A": 3.06, "Voronoi_volume_A3": 11.4, "from_the_nearest_Si_site_A": 1.69}, "host_atoms_well_off_their_sites": 1, "over_the_lowest_form_eV": {"r²SCAN": 0.15}}], "main_hops": [{"hop": 1, "between_forms": ["A", "A"], "atoms_that_move_A": [["Si", 1.11], ["Si", 1.11]], "Si_at_the_top": {"neighbours_A": {"Si": [2.25, 2.28, 2.34, 2.57], "Ti": [2.45, 2.55, 2.62, 2.68]}, "next_atom_beyond_those_A": 3.08, "Voronoi_volume_A3": 12.8, "Bader_charge_e": -0.73}, "top_over_its_two_ends_eV": {"r²SCAN": [0.06, 0.06]}, "top_over_the_lowest_form_eV": {"r²SCAN": 0.06}}], "lowest_route_in_any_direction": {"hops_in_a_repeat": 2, "repeat_A": 4.78, "highest_hop": 1, "migration_barrier_eV": {"r²SCAN": 0.06, "PBEsol": 0.1, "RPBE": 0.08}}}], "at_the_interface": [{"defect": "the Si interstitial", "searched": {"PET-MAD": {"starts": 396, "forms": 144, "paths": 545}, "r²SCAN": {"forms": 14, "paths": 7, "further_tops_looked_at": 7}}, "forms": [{"form": "A", "atoms_between_sites": ["Si", "Si", "Si"], "Si_atom_farthest_off_a_site": {"height_A": -0.87, "neighbours_A": {"N": [1.74]}, "next_atom_beyond_those_A": 2.3, "Voronoi_volume_A3": 13.5, "from_the_nearest_Si_site_A": 1.43, "Bader_charge_e": 0.72}, "host_atoms_well_off_their_sites": 2, "over_the_lowest_form_eV": {"r²SCAN": 0.0}}, {"form": "B", "atoms_between_sites": ["Si", "Si"], "Si_atom_farthest_off_a_site": {"height_A": -0.85, "neighbours_A": {"N": [1.74]}, "next_atom_beyond_those_A": 2.3, "Voronoi_volume_A3": 13.1, "from_the_nearest_Si_site_A": 1.39, "Bader_charge_e": 0.72}, "host_atoms_well_off_their_sites": 2, "over_the_lowest_form_eV": {"r²SCAN": 0.02}}, {"form": "C", "atoms_between_sites": ["Si", "Si", "Si", "Si", "Si"], "Si_atom_farthest_off_a_site": {"height_A": -0.86, "neighbours_A": {"N": [1.74]}, "next_atom_beyond_those_A": 2.3, "Voronoi_volume_A3": 13.1, "from_the_nearest_Si_site_A": 1.46, "Bader_charge_e": 0.81}, "host_atoms_well_off_their_sites": 4, "over_the_lowest_form_eV": {"r²SCAN": 0.19}}, {"form": "D", "atoms_between_sites": ["Si", "Si", "Si", "Si"], "Si_atom_farthest_off_a_site": {"height_A": -0.86, "neighbours_A": {"N": [1.74]}, "next_atom_beyond_those_A": 2.31, "Voronoi_volume_A3": 13.1, "from_the_nearest_Si_site_A": 1.47, "Bader_charge_e": 0.82}, "host_atoms_well_off_their_sites": 4, "over_the_lowest_form_eV": {"r²SCAN": 0.3}}, {"form": "E", "atoms_between_sites": ["Si", "Si", "Si", "Si", "Si", "Si", "Si"], "Si_atom_farthest_off_a_site": {"height_A": -0.46, "neighbours_A": {"N": [1.72, 1.91, 1.93]}, "next_atom_beyond_those_A": 2.46, "Voronoi_volume_A3": 10.1, "from_the_nearest_Si_site_A": 1.72, "Bader_charge_e": 1.81}, "host_atoms_well_off_their_sites": 5, "over_the_lowest_form_eV": {"r²SCAN": 0.4}}, {"form": "F", "atoms_between_sites": ["Si", "Si", "Si", "Si", "Si"], "Si_atom_farthest_off_a_site": {"height_A": -2.5, "neighbours_A": {"Si": [2.39, 2.42, 2.46, 2.73, 2.74, 2.93], "Ti": [2.61, 2.79, 2.9, 2.94]}, "next_atom_beyond_those_A": 3.28, "Voronoi_volume_A3": 14.6, "from_the_nearest_Si_site_A": 1.66, "Bader_charge_e": -0.32}, "host_atoms_well_off_their_sites": 5, "over_the_lowest_form_eV": {"r²SCAN": 0.6}}, {"form": "G", "atoms_between_sites": ["Si", "Si", "Si", "Si", "Si"], "Si_atom_farthest_off_a_site": {"height_A": -1.97, "neighbours_A": {"Si": [2.42, 2.44, 2.49, 2.5, 2.98], "Ti": [2.61, 2.68, 2.79, 2.87], "N": [2.91]}, "next_atom_beyond_those_A": 3.18, "Voronoi_volume_A3": 14.3, "from_the_nearest_Si_site_A": 1.42, "Bader_charge_e": -0.54}, "host_atoms_well_off_their_sites": 4, "over_the_lowest_form_eV": {"r²SCAN": 0.65}}, {"form": "H", "atoms_between_sites": ["Si", "Si", "Si", "Si", "Si", "Si", "Si", "Si", "Si"], "Si_atom_farthest_off_a_site": {"height_A": -2.56, "neighbours_A": {"Si": [2.35, 2.42, 2.49, 2.56, 2.76], "Ti": [2.5, 2.59]}, "next_atom_beyond_those_A": 3.02, "Voronoi_volume_A3": 14.4, "from_the_nearest_Si_site_A": 1.39, "Bader_charge_e": -0.46}, "host_atoms_well_off_their_sites": 8, "over_the_lowest_form_eV": {"r²SCAN": 0.65}}, {"form": "I", "atoms_between_sites": ["Si", "Si", "Si", "Si", "Si", "Si"], "Si_atom_farthest_off_a_site": {"height_A": -3.34, "neighbours_A": {"Si": [2.28, 2.29, 2.33, 2.44, 2.69], "Ti": [2.64, 2.64, 2.8]}, "next_atom_beyond_those_A": 2.91, "Voronoi_volume_A3": 12.8, "from_the_nearest_Si_site_A": 1.39, "Bader_charge_e": -0.7}, "host_atoms_well_off_their_sites": 5, "over_the_lowest_form_eV": {"r²SCAN": 0.73}}, {"form": "J", "atoms_between_sites": ["Si", "Si", "Si", "Si", "Si", "Si", "Si"], "Si_atom_farthest_off_a_site": {"height_A": -0.53, "neighbours_A": {"N": [1.75, 1.81]}, "next_atom_beyond_those_A": 2.53, "Voronoi_volume_A3": 12.5, "from_the_nearest_Si_site_A": 1.32, "Bader_charge_e": 1.45}, "host_atoms_well_off_their_sites": 5, "over_the_lowest_form_eV": {"r²SCAN": 0.77}}, {"form": "K", "atoms_between_sites": ["Si", "Si", "Si", "Si"], "Si_atom_farthest_off_a_site": {"height_A": -2.0, "neighbours_A": {"Si": [2.34, 2.39, 2.42, 2.61, 2.84], "Ti": [2.6, 2.77, 2.82]}, "next_atom_beyond_those_A": 2.99, "Voronoi_volume_A3": 14.1, "from_the_nearest_Si_site_A": 1.53, "Bader_charge_e": -0.26}, "host_atoms_well_off_their_sites": 4, "over_the_lowest_form_eV": {"r²SCAN": 0.83}}, {"form": "L", "atoms_between_sites": ["Si", "Si", "Si", "Si", "Si", "Si"], "Si_atom_farthest_off_a_site": {"height_A": -3.43, "neighbours_A": {"Si": [2.27, 2.29, 2.33, 2.39]}, "next_atom_beyond_those_A": 2.65, "Voronoi_volume_A3": 12.9, "from_the_nearest_Si_site_A": 1.56, "Bader_charge_e": -0.75}, "host_atoms_well_off_their_sites": 4, "over_the_lowest_form_eV": {"r²SCAN": 0.96}}], "main_hops": [{"hop": 1, "between_forms": ["J", "I"], "atoms_that_move_A": [["Si", 1.28]], "Si_at_the_top": {"height_A": -2.87, "neighbours_A": {"Si": [2.3, 2.35, 2.37, 2.54, 2.62], "Ti": [2.56]}, "next_atom_beyond_those_A": 2.91, "Voronoi_volume_A3": 13.7}, "top_over_its_two_ends_eV": {"r²SCAN": [0.18, 0.22]}, "top_over_the_lowest_form_eV": {"r²SCAN": 0.95}}, {"hop": 2, "between_forms": ["K", "B"], "atoms_that_move_A": [["Si", 2.01], ["Si", 1.39]], "Si_at_the_top": {"height_A": -1.1, "neighbours_A": {"N": [1.85]}, "next_atom_beyond_those_A": 2.31, "Voronoi_volume_A3": 12.1, "Bader_charge_e": 0.31}, "top_over_its_two_ends_eV": {"r²SCAN": [0.16, 0.96]}, "top_over_the_lowest_form_eV": {"r²SCAN": 0.99}}, {"hop": 3, "between_forms": ["I", "H"], "atoms_that_move_A": [["Si", 1.58], ["Si", 1.24], ["Si", 1.21]], "Si_at_the_top": {"height_A": -1.6, "neighbours_A": {"Si": [2.3, 2.3, 2.48, 2.49, 2.63], "N": [2.35], "Ti": [2.44]}, "next_atom_beyond_those_A": 3.16, "Voronoi_volume_A3": 14.0, "Bader_charge_e": -0.05}, "top_over_its_two_ends_eV": {"r²SCAN": [0.32, 0.4]}, "top_over_the_lowest_form_eV": {"r²SCAN": 1.05}}, {"hop": 4, "between_forms": ["L", "I"], "atoms_that_move_A": [["Si", 1.2]], "Si_at_the_top": {"height_A": -0.8, "neighbours_A": {"N": [1.69]}, "next_atom_beyond_those_A": 2.41, "Voronoi_volume_A3": 13.7, "Bader_charge_e": 0.98}, "top_over_its_two_ends_eV": {"r²SCAN": [0.22, 0.45]}, "top_over_the_lowest_form_eV": {"r²SCAN": 1.18}}], "lowest_route_along_[110]": {"highest_hop": 4, "migration_barrier_eV": {"r²SCAN": 1.18, "PBEsol": 1.19, "RPBE": 1.01}}, "lowest_route_along_the_normal_to_[110]": {"highest_hop": 4, "migration_barrier_eV": {"r²SCAN": 1.18, "PBEsol": 1.19, "RPBE": 1.01}}}], "result": {"in the perfect crystal": {"migration_barrier_eV": {"r²SCAN": 0.06, "PBEsol": 0.1, "RPBE": 0.08}}, "along [110]": {"migration_barrier_eV": {"r²SCAN": 1.18, "PBEsol": 1.19, "RPBE": 1.01}}, "along the normal to [110]": {"migration_barrier_eV": {"r²SCAN": 1.18, "PBEsol": 1.19, "RPBE": 1.01}}, "segregation_energy_eV_negative_if_bound": {"r²SCAN": -2.02, "PBEsol": -2.14, "RPBE": -1.98}, "easiest_top_over_the_lowest_state_in_the_perfect_crystal_eV": {"r²SCAN": -0.84, "PBEsol": -0.96, "RPBE": -0.97}, "easiest_direction_less_the_perfect_crystal_eV": {"r²SCAN": 1.12, "PBEsol": 1.09, "RPBE": 0.92}, "agreement": "The methods agree on the sign. In r²SCAN, PBEsol and RPBE the migration barrier is higher along the interface. They span 0.20 eV, or 18% of the largest.", "with_the_segregation_energy_counted": {"about": "That difference plus the segregation energy is the change in the activation energy of the flux that this defect carries, while it's dilute and in equilibrium with the perfect crystal. A strongly bound one soon fills its sites, and then gains less. Another defect may carry more.", "easiest_direction_less_the_perfect_crystal_eV": {"r²SCAN": -0.9, "PBEsol": -1.06, "RPBE": -1.05}, "agreement": "The methods agree on the sign. In r²SCAN, PBEsol and RPBE that flux has a lower activation energy along the interface. They span 0.16 eV, or 15% of the largest."}, "log10_rates": {"about": "The common logarithm of (kT/h) exp(−E/kT), per second, with that migration barrier as E. The prefactor is assumed, and entropies and correlation are left out, so it may be off by a few powers of ten. It's for a defect that is already there.", "at_100_C": {"easiest direction": {"r²SCAN": -3.0, "PBEsol": -3.2, "RPBE": -0.8, "spread": 2.4}, "perfect crystal": {"r²SCAN": 12.1, "PBEsol": 11.5, "RPBE": 11.8, "spread": 0.6}}, "at_400_C": {"easiest direction": {"r²SCAN": 4.3, "PBEsol": 4.2, "RPBE": 5.6, "spread": 1.4}, "perfect crystal": {"r²SCAN": 12.7, "PBEsol": 12.4, "RPBE": 12.5, "spread": 0.3}}}}, "structures": {"of": "the Si interstitial, at the interface, relaxed in r²SCAN", "cell_A": [[11.873, 4.1324, 0.0], [2.3153, 12.3972, 0.0], [0.3063, 0.0938, 21.0042]], "interface_at_z_A": 10.5, "symbols": "Ti Ti Ti Ti Ti Ti Ti Ti Ti Ti Ti Ti Ti Ti Ti Ti Ti Ti Ti Ti Ti Ti Ti Ti Ti Ti N N N N N N N N N N N N N N N N N N N Si Si Si Si Si Si Si Si Si Si Si Si Si Si Ti Ti Ti Ti Ti Ti Ti Ti Ti Ti Ti Ti Ti Ti Ti Ti Ti Ti Ti Ti Ti Ti Ti Ti Ti Ti Ti Ti Ti Ti Ti Ti Ti N N N N N N N N N N N N N N N N N N N Ti Ti Ti Ti Ti Ti Ti Ti Ti Ti Ti Ti Ti Ti Ti Ti Ti Ti Ti N N N N N N N N N N N N N N N N N N N Ti Ti Ti Ti Ti Ti Ti Ti Ti Ti Ti Ti Ti Ti Ti Ti Ti Ti Ti N N N N N N N N N N N N N N N N N N N Si Si Si Si Si Si Si Si Si Si Si Si Si Si Si Si Si Si Si Si Si Si Si Si Si Si Si Si Si Si Si Si Si Si Si Si Si Si Si Si Si Si Si Si Si Si Si Si Si Si Si Si Si Si Si Si Si Si Si Si Si Si Si Si Si Si Si", "lowest_form_A": [[4.23, 11.3, 19.95], [4.39, 3.0, 20.17], [11.35, 15.36, 20.13], [6.82, 7.1, 20.14], [11.51, 7.2, 20.19], [9.15, 11.1, 19.98], [1.91, 7.1, 20.34], [7.68, 5.34, 17.33], [4.8, 5.54, 17.37], [6.04, 2.95, 17.36], [9.6, 12.75, 17.4], [3.17, 3.13, 17.39], [6.75, 12.92, 17.27], [7.99, 10.31, 17.37], [12.16, 7.48, 17.37], [1.58, 0.71, 17.34], [5.18, 10.5, 17.3], [6.42, 7.93, 17.32], [10.6, 5.1, 17.39], [2.3, 10.74, 17.43], [3.5, 8.15, 17.32], [11.27, 15.13, 17.39], [12.49, 12.51, 17.43], [1.86, 5.76, 17.43], [10.86, 10.11, 17.4], [9.28, 7.72, 17.34], [6.18, 4.61, 18.52], [3.29, 4.79, 19.04], [4.55, 2.16, 18.41], [8.02, 12.06, 18.59], [1.68, 2.34, 18.46], [5.36, 12.19, 18.52], [6.52, 9.55, 18.49], [10.67, 6.75, 18.43], [14.33, 16.49, 18.62], [3.77, 9.73, 18.6], [4.88, 7.18, 19.0], [9.07, 4.48, 18.64], [12.68, 14.26, 18.68], [2.05, 7.41, 18.45], [9.78, 14.42, 18.58], [10.9, 11.84, 18.57], [12.16, 9.11, 18.67], [9.33, 9.39, 18.63], [7.79, 7.01, 18.41], [4.2, 8.62, 19.96], [6.61, 9.92, 20.21], [6.69, 12.44, 19.87], [9.08, 14.27, 20.21], [11.44, 12.15, 20.26], [13.28, 13.7, 20.26], [6.7, 4.38, 20.23], [9.04, 5.6, 20.12], [11.72, 4.64, 20.27], [1.91, 1.94, 20.2], [9.21, 8.44, 20.2], [11.64, 9.76, 20.3], [2.07, 4.32, 20.4], [4.33, 5.83, 20.17], [2.79, 9.05, 1.2], [5.24, 13.24, 1.16], [9.94, 13.19, 1.27], [5.23, 4.98, 1.3], [9.98, 4.94, 1.28], [7.59, 9.06, 1.25], [12.4, 9.09, 1.45], [5.23, 9.11, 3.39], [7.55, 13.2, 3.48], [12.31, 13.25, 3.47], [7.6, 4.95, 3.51], [0.49, 0.8, 3.42], [9.98, 9.06, 3.48], [2.84, 4.97, 3.5], [4.02, 7.07, 5.67], [6.42, 11.19, 5.45], [11.18, 11.11, 5.72], [6.38, 2.88, 5.7], [13.52, 15.28, 5.59], [8.82, 7.0, 5.65], [1.63, 2.87, 5.55], [6.35, 7.04, 7.72], [8.8, 11.03, 7.75], [1.89, 5.78, 9.83], [11.12, 15.27, 7.83], [4.06, 11.22, 7.61], [12.07, 7.58, 9.95], [3.16, 3.0, 9.92], [4.96, 5.52, 9.99], [6.1, 2.9, 10.03], [12.6, 12.56, 9.88], [10.3, 5.2, 9.89], [9.7, 12.66, 10.0], [12.54, 14.2, 11.21], [9.84, 14.39, 11.17], [11.04, 11.83, 11.19], [12.32, 9.15, 11.13], [8.15, 11.91, 11.16], [9.27, 9.45, 11.06], [10.67, 6.74, 11.15], [5.27, 12.19, 11.28], [6.58, 9.5, 10.85], [7.83, 6.96, 11.26], [9.07, 4.28, 11.23], [3.63, 9.81, 11.26], [4.99, 7.22, 11.13], [6.21, 4.56, 11.18], [2.01, 7.42, 11.09], [3.33, 4.83, 11.02], [4.59, 2.22, 11.16], [1.65, 2.46, 11.15], [11.91, 4.16, 11.14], [12.8, 15.8, 12.48], [7.52, 3.68, 12.43], [11.1, 13.42, 12.49], [12.34, 10.81, 12.3], [8.21, 13.64, 12.34], [9.58, 11.04, 12.4], [10.82, 8.42, 12.33], [3.08, 1.52, 12.36], [6.63, 11.3, 12.4], [7.91, 8.61, 12.4], [9.24, 6.03, 12.37], [3.76, 11.48, 12.38], [5.0, 8.87, 12.4], [6.33, 6.2, 12.4], [2.1, 9.05, 12.34], [3.36, 6.51, 12.26], [4.64, 3.91, 12.38], [1.86, 4.14, 12.34], [12.12, 5.86, 12.33], [11.27, 15.1, 13.69], [6.05, 2.92, 13.63], [9.62, 12.71, 13.65], [10.91, 10.09, 13.64], [6.75, 12.94, 13.62], [8.03, 10.3, 13.6], [9.3, 7.71, 13.61], [1.57, 0.76, 13.62], [5.14, 10.53, 13.6], [6.4, 7.92, 13.61], [7.7, 5.31, 13.65], [2.27, 10.72, 13.65], [3.51, 8.13, 13.6], [4.78, 5.55, 13.62], [12.51, 12.48, 13.65], [1.91, 5.78, 13.61], [3.17, 3.16, 13.63], [12.18, 7.52, 13.59], [10.6, 5.1, 13.62], [9.07, 4.37, 14.89], [6.18, 4.59, 14.93], [9.78, 14.38, 14.9], [11.03, 11.76, 14.93], [4.56, 2.22, 14.86], [8.15, 11.96, 14.85], [9.4, 9.39, 14.86], [1.67, 2.44, 14.88], [5.24, 12.19, 14.84], [6.52, 9.59, 14.86], [7.77, 6.98, 14.85], [11.93, 4.15, 14.91], [3.63, 9.82, 14.86], [4.92, 7.19, 14.84], [12.66, 14.15, 14.92], [2.04, 7.4, 14.91], [3.3, 4.82, 14.89], [12.28, 9.17, 14.88], [10.66, 6.76, 14.87], [7.57, 3.64, 16.13], [4.66, 3.88, 16.13], [8.26, 13.67, 16.09], [9.5, 11.05, 16.15], [3.05, 1.49, 16.08], [6.64, 11.25, 16.06], [7.89, 8.65, 16.08], [12.07, 5.82, 16.11], [3.77, 11.46, 16.13], [5.02, 8.84, 16.08], [6.27, 6.25, 16.11], [12.77, 15.82, 16.16], [2.14, 9.07, 16.15], [3.4, 6.47, 16.15], [11.13, 13.44, 16.16], [12.4, 10.82, 16.17], [1.79, 4.1, 16.13], [10.79, 8.45, 16.11], [9.18, 6.04, 16.12], [5.19, 7.7, 1.3], [5.21, 10.56, 1.26], [7.55, 11.81, 1.22], [5.28, 2.24, 1.4], [12.28, 11.76, 1.5], [12.34, 14.67, 1.33], [7.55, 3.54, 1.36], [7.68, 6.35, 1.36], [2.76, 11.77, 1.26], [0.55, 2.26, 1.4], [9.94, 7.65, 1.37], [9.97, 10.43, 1.34], [2.89, 3.59, 1.39], [2.93, 6.32, 1.36], [5.26, 6.39, 3.47], [7.58, 7.67, 3.45], [7.64, 10.48, 3.36], [9.96, 11.79, 3.48], [12.39, 10.5, 3.56], [2.81, 7.69, 3.43], [9.95, 14.62, 3.48], [9.91, 3.56, 3.47], [2.88, 10.47, 3.4], [5.15, 11.86, 3.35], [10.0, 6.34, 3.46], [12.29, 7.68, 3.51], [2.9, 2.19, 3.42], [5.18, 3.56, 3.49], [6.32, 5.58, 5.63], [6.46, 8.43, 5.52], [8.78, 9.79, 5.55], [8.83, 12.53, 5.62], [1.55, 5.49, 5.62], [1.8, 8.59, 5.5], [11.11, 13.88, 5.63], [8.82, 4.24, 5.62], [4.03, 9.78, 5.51], [4.06, 12.55, 5.49], [11.14, 5.51, 5.52], [11.2, 8.51, 5.63], [3.98, 1.56, 5.62], [4.04, 4.28, 5.65], [6.64, 4.44, 7.91], [8.75, 5.54, 7.78], [8.43, 8.52, 7.63], [11.48, 10.37, 8.32], [1.67, 3.97, 7.86], [3.77, 5.66, 7.78], [11.03, 12.65, 7.76], [13.41, 13.95, 7.76], [4.33, 8.62, 7.87], [6.39, 9.8, 7.55], [11.16, 4.19, 7.69], [2.47, 1.65, 7.6], [6.53, 12.2, 7.83], [8.79, 13.75, 7.84], [8.09, 6.94, 9.56], [9.88, 8.99, 9.44], [2.94, 12.15, 9.55], [4.68, 3.06, 7.8], [1.79, 7.2, 7.42], [11.32, 15.15, 10.29], [5.79, 8.18, 9.88], [5.22, 12.75, 9.63], [3.15, 9.63, 9.58], [11.12, 6.88, 7.48], [7.94, 10.47, 10.14]], "top_of_the_easiest_route_A": [[4.23, 11.3, 19.95], [4.39, 3.0, 20.17], [11.35, 15.36, 20.13], [6.82, 7.1, 20.14], [11.51, 7.2, 20.19], [9.15, 11.1, 19.98], [1.91, 7.1, 20.34], [7.68, 5.34, 17.33], [4.8, 5.54, 17.37], [6.04, 2.95, 17.36], [9.6, 12.75, 17.4], [3.17, 3.13, 17.39], [6.75, 12.92, 17.27], [7.99, 10.31, 17.37], [12.16, 7.48, 17.37], [1.58, 0.71, 17.34], [5.18, 10.5, 17.3], [6.42, 7.93, 17.32], [10.6, 5.1, 17.39], [2.3, 10.74, 17.43], [3.5, 8.15, 17.32], [11.27, 15.13, 17.39], [12.49, 12.51, 17.43], [1.86, 5.76, 17.43], [10.86, 10.11, 17.4], [9.28, 7.72, 17.34], [6.18, 4.61, 18.52], [3.29, 4.79, 19.04], [4.55, 2.16, 18.41], [8.02, 12.06, 18.59], [1.68, 2.34, 18.46], [5.36, 12.19, 18.52], [6.52, 9.55, 18.49], [10.67, 6.75, 18.43], [14.33, 16.49, 18.62], [3.77, 9.73, 18.6], [4.88, 7.18, 19.0], [9.07, 4.48, 18.64], [12.68, 14.26, 18.68], [2.05, 7.41, 18.45], [9.78, 14.42, 18.58], [10.9, 11.84, 18.57], [12.16, 9.11, 18.67], [9.33, 9.39, 18.63], [7.79, 7.01, 18.41], [4.2, 8.62, 19.96], [6.61, 9.92, 20.21], [6.69, 12.44, 19.87], [9.08, 14.27, 20.21], [11.44, 12.15, 20.26], [13.28, 13.7, 20.26], [6.7, 4.38, 20.23], [9.04, 5.6, 20.12], [11.72, 4.64, 20.27], [1.91, 1.94, 20.2], [9.21, 8.44, 20.2], [11.64, 9.76, 20.3], [2.07, 4.32, 20.4], [4.33, 5.83, 20.17], [2.79, 9.05, 1.2], [5.24, 13.23, 1.17], [9.93, 13.19, 1.27], [5.23, 4.98, 1.29], [9.97, 4.93, 1.28], [7.59, 9.06, 1.24], [12.4, 9.09, 1.45], [5.22, 9.11, 3.39], [7.55, 13.19, 3.49], [12.33, 13.23, 3.53], [7.61, 4.93, 3.49], [0.48, 0.79, 3.42], [10.01, 9.06, 3.48], [2.84, 4.97, 3.46], [4.08, 7.08, 5.65], [6.42, 11.2, 5.49], [11.19, 11.09, 5.75], [6.36, 2.89, 5.74], [13.5, 15.21, 5.6], [8.82, 6.97, 5.62], [1.58, 2.81, 5.66], [6.43, 7.07, 7.7], [8.85, 11.01, 7.74], [1.85, 5.77, 9.87], [11.15, 15.25, 7.84], [4.1, 11.28, 7.58], [12.06, 7.58, 9.86], [3.14, 3.03, 10.0], [4.94, 5.5, 9.91], [6.07, 2.88, 10.07], [12.52, 12.6, 9.99], [10.59, 5.06, 9.98], [9.66, 12.64, 10.02], [12.54, 14.21, 11.23], [9.84, 14.39, 11.18], [11.03, 11.82, 11.16], [12.31, 9.15, 11.16], [8.12, 11.9, 11.12], [9.43, 9.37, 11.27], [10.71, 6.73, 11.11], [5.26, 12.22, 11.22], [6.58, 9.56, 10.8], [7.86, 6.98, 11.24], [9.11, 4.3, 11.22], [3.6, 9.83, 11.21], [5.01, 7.23, 11.1], [6.2, 4.57, 11.19], [1.98, 7.44, 11.1], [3.33, 4.83, 11.02], [4.58, 2.21, 11.18], [1.67, 2.48, 11.2], [11.91, 4.11, 11.13], [12.8, 15.81, 12.48], [7.53, 3.68, 12.42], [11.1, 13.43, 12.51], [12.34, 10.81, 12.32], [8.22, 13.65, 12.36], [9.57, 11.03, 12.4], [10.85, 8.39, 12.33], [3.08, 1.51, 12.35], [6.63, 11.3, 12.39], [7.94, 8.64, 12.38], [9.25, 6.02, 12.33], [3.71, 11.54, 12.35], [4.99, 8.89, 12.37], [6.33, 6.21, 12.36], [2.12, 9.05, 12.35], [3.37, 6.52, 12.26], [4.65, 3.92, 12.4], [1.86, 4.14, 12.36], [12.14, 5.83, 12.33], [11.26, 15.11, 13.69], [6.05, 2.93, 13.63], [9.61, 12.71, 13.66], [10.91, 10.09, 13.65], [6.74, 12.94, 13.62], [8.02, 10.31, 13.6], [9.31, 7.7, 13.61], [1.57, 0.76, 13.63], [5.13, 10.53, 13.59], [6.41, 7.93, 13.58], [7.71, 5.32, 13.63], [2.28, 10.73, 13.65], [3.52, 8.14, 13.59], [4.79, 5.56, 13.61], [12.51, 12.48, 13.65], [1.92, 5.78, 13.62], [3.18, 3.16, 13.64], [12.2, 7.51, 13.62], [10.59, 5.11, 13.63], [9.07, 4.38, 14.89], [6.18, 4.6, 14.92], [9.77, 14.38, 14.9], [11.02, 11.77, 14.94], [4.56, 2.23, 14.87], [8.15, 11.96, 14.84], [9.4, 9.39, 14.86], [1.67, 2.44, 14.87], [5.24, 12.18, 14.83], [6.52, 9.58, 14.86], [7.77, 6.98, 14.85], [11.93, 4.15, 14.91], [3.64, 9.82, 14.86], [4.92, 7.2, 14.82], [12.66, 14.16, 14.92], [2.04, 7.41, 14.91], [3.31, 4.83, 14.9], [12.29, 9.17, 14.89], [10.67, 6.76, 14.88], [7.57, 3.65, 16.13], [4.67, 3.88, 16.13], [8.26, 13.67, 16.09], [9.5, 11.05, 16.15], [3.06, 1.49, 16.08], [6.64, 11.25, 16.05], [7.89, 8.65, 16.08], [12.07, 5.82, 16.12], [3.77, 11.46, 16.12], [5.02, 8.85, 16.07], [6.27, 6.26, 16.11], [12.77, 15.82, 16.16], [2.14, 9.08, 16.15], [3.41, 6.47, 16.15], [11.13, 13.45, 16.16], [12.4, 10.83, 16.17], [1.8, 4.1, 16.14], [10.79, 8.46, 16.11], [9.18, 6.05, 16.12], [5.2, 7.71, 1.29], [5.21, 10.55, 1.26], [7.55, 11.82, 1.22], [5.26, 2.21, 1.39], [12.28, 11.76, 1.51], [12.34, 14.65, 1.35], [7.55, 3.52, 1.37], [7.68, 6.35, 1.36], [2.75, 11.75, 1.27], [0.55, 2.25, 1.4], [9.94, 7.65, 1.37], [9.98, 10.43, 1.34], [2.89, 3.57, 1.39], [2.93, 6.33, 1.35], [5.22, 6.37, 3.45], [7.59, 7.68, 3.43], [7.64, 10.49, 3.36], [9.95, 11.78, 3.49], [12.42, 10.49, 3.58], [2.81, 7.69, 3.45], [9.96, 14.59, 3.52], [9.91, 3.55, 3.49], [2.88, 10.45, 3.42], [5.15, 11.83, 3.36], [10.02, 6.34, 3.45], [12.33, 7.65, 3.51], [2.87, 2.17, 3.42], [5.24, 3.56, 3.46], [6.44, 5.76, 5.5], [6.46, 8.46, 5.5], [8.76, 9.81, 5.51], [8.82, 12.55, 5.62], [1.7, 5.55, 5.66], [1.82, 8.47, 5.63], [11.09, 13.86, 5.69], [8.82, 4.23, 5.64], [4.02, 9.76, 5.55], [4.08, 12.55, 5.46], [11.08, 5.43, 5.52], [11.28, 8.5, 5.58], [3.93, 1.46, 5.67], [3.88, 3.92, 5.41], [6.76, 4.33, 8.1], [8.76, 5.56, 7.84], [8.48, 8.52, 7.54], [11.33, 9.58, 8.02], [2.18, 3.98, 7.84], [4.81, 5.05, 7.16], [11.01, 12.55, 7.85], [13.53, 14.03, 7.93], [6.46, 9.82, 7.54], [11.22, 4.12, 7.68], [1.24, 1.59, 8.24], [6.63, 12.32, 7.87], [8.9, 13.78, 7.84], [8.17, 7.08, 9.55], [9.58, 9.25, 9.55], [3.26, 10.52, 9.7], [4.5, 2.46, 7.88], [1.14, 7.19, 7.67], [11.32, 15.16, 10.3], [5.82, 8.18, 9.86], [7.51, 10.8, 9.85], [5.02, 12.56, 9.54], [10.97, 6.96, 7.39], [3.48, 6.71, 8.12], [4.36, 8.82, 7.96]]}, "run_times": ["search for forms and paths on the learned potential PET-MAD (254 atoms): 21,505 s on 16 vCPUs (AMD EPYC).", "r²SCAN relaxations of forms, paths and saddles in the DFT code, 21 runs (254 atoms): 253 to 4,251 s each on 16 vCPUs (AMD EPYC, AMD EPYC 9755, Intel Xeon, Intel Xeon 6975P-C).", "search for forms and paths on the learned potential PET-MAD, 9 runs (97 to 254 atoms): 2 to 1,745 s each on 8 vCPUs (AMD EPYC, Intel Xeon).", "r²SCAN single point, with a search for lower electronic states, in the DFT code, 17 runs (253 to 254 atoms): 57 to 82 s each on one H100.", "PBEsol stresses of the perfect crystal, for its lattice, in the DFT code (6 atoms): 76 s on 16 vCPUs (AMD EPYC).", "PBEsol single point, with a search for lower electronic states, in the DFT code, 4 runs (253 to 254 atoms): 35 to 36 s each on one H100.", "RPBE stresses of the perfect crystal, for its lattice, in the DFT code (6 atoms): 59 s on 16 vCPUs (AMD EPYC).", "RPBE single point, with a search for lower electronic states, in the DFT code, 4 runs (253 to 254 atoms): 34 to 42 s each on one H100.", "r²SCAN relaxations of forms, paths and saddles in the DFT code, 4 runs (97 atoms): 366 to 2,495 s each on 8 vCPUs (AMD EPYC).", "r²SCAN single point, with a search for lower electronic states, in the DFT code, 5 runs (96 to 97 atoms): 461 to 540 s each on 8 vCPUs (AMD EPYC, Intel Xeon).", "PBEsol single point, with a search for lower electronic states, in the DFT code, 3 runs (96 to 97 atoms): 219 to 241 s each on 8 vCPUs (AMD EPYC).", "RPBE single point, with a search for lower electronic states, in the DFT code, 3 runs (96 to 97 atoms): 198 to 206 s each on 8 vCPUs (AMD EPYC)."]}